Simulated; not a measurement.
{"title": "Ordered monolayers of R–PO(OH)₂ (R = butyl) on bare Co(0001)", "method": "Plane-wave PAW DFT in VASP 6.6.1, at 0 K with no vibrations. rev-vdW-DF2 relaxed the structures, and r²SCAN+rVV10, optB88-vdW and BEEF-vdW are single points on those. The three vdW-DFs use VASP's recommended PAW datasets at 500 eV, and r²SCAN+rVV10 harder ones at 600 eV. The single points have real-space projectors, a dipole correction and on a metal a finer mesh of k-points than the relaxations. Smearing is Gaussian, of 0.15 eV on a metal and otherwise 0.03, and energies are extrapolated to none. At each density, rigid molecules with extended chains were packed from random starts, the learned potential PET-MAD-S with D3 relaxed and varied the best of those, and DFT relaxed the lowest few. The free molecule is the lowest of up to four conformers, with its chain extended. A second search on the potential began from the lowest arrangements of the heads and their protons that it had found with ethyl tails. Where a layer seemed to lie too high it had a further start, which was built from a like layer with another tail or on a like face, or came from a longer search on the potential. The face is a ferromagnet, with collinear spins.", "known_errors": "This kind of calculation missed our marks against measured monolayers, each of which was compared at its measured density, or else at the one with the lowest energy per molecule. For 33 layers the change of work function was off by 0.5 to 0.6 eV (69 to 87%, by the functional), mostly too negative, which is about as poor as guessing one value. Only 8 of those were measured from a clean face, and there rev-vdW-DF2 was off by 0.4 eV (56%). The tilts of 22 were off by 23° (109%), mostly too large. The thicknesses of 13 were off by 18%, and the densities of 18 by 19%, both mostly too small. The energies are unchecked. A second, harder search of 55 random layers found a packing over 0.1 eV lower for 3 of them, by up to 0.3 eV (16%). It moved their changes of work function, which depend strongly on the packing, by about 0.14 eV (12%) on average, and by up to 1.6 eV. Finer k-points moved 16 layers' energies by at most 0.02 eV (0.3% on average). The layer is a perfect crystal with at most three molecules in its cell, on a flat face. So small a cell can space the heads unevenly, which overstates a layer's crowding. A real layer has disordered chains, domains and pinholes, and may rebuild the face, as thiolates do on Cu, Ag and Au by binding adatoms. The search started from the stated form of the head, with acidic protons free to move, so another form may be lower. No barrier to forming the layer, or to its falling apart, was calculated. The energies leave out the entropy that a gas loses on binding, and any solvent, so they don't by themselves say which density forms. ", "face": {"name": "bare Co(0001)", "made": "The slab was cut from the bulk crystal, with 4 atomic layers. The lowest 2 are held at the bulk's places. It keeps the lattice constants of r²SCAN+rVV10, and was relaxed again in each layer's own cell."}, "molecule": {"formula": "C₄H₁₁O₃P", "smiles": "OP(=O)(O)CCCC", "R": "butyl"}, "equation": "R–PO(OH)₂ → RPO₃H* + ½ H₂", "notation": "* marks what is on the face, and a negative energy is downhill from the clean face and the gas. A tilt is from the face's normal, and the thickness runs from the clean face's highest atom to each molecule's highest, both other than H, and is averaged over the cell's molecules. The change of work function is that of the vacuum level over the face, against that under the slab. The change of moment is the whole cell's spin less the clean slab's, and is uncertain by about 0.2 μB, a third of a thiolate's.", "layers": [{"molecules_per_nm²": 4.76, "area_per_molecule_Å²": 21.0, "molecules_in_the_cell": 1, "k_points": "8×10, and 6×7 in r²SCAN+rVV10", "energy_of_the_equation_per_molecule_eV": {"rev-vdW-DF2": -2.0, "r²SCAN+rVV10": -2.15, "optB88-vdW": -2.24, "BEEF-vdW": -1.37}, "energy_per_area_in_rev-vdW-DF2_eV_per_nm²": -9.5, "change_of_work_function_eV": {"rev-vdW-DF2": -1.73, "r²SCAN+rVV10": -1.76, "optB88-vdW": -1.69, "BEEF-vdW": -1.54}, "change_of_moment_per_molecule_μB": {"rev-vdW-DF2": 0.0, "r²SCAN+rVV10": 0.3, "optB88-vdW": 0.0, "BEEF-vdW": 0.0}, "work_function_of_the_clean_slab_eV": {"rev-vdW-DF2": 5.23, "r²SCAN+rVV10": 5.11, "optB88-vdW": 5.23, "BEEF-vdW": 5.14}, "tilt_of_each_tail_degrees": [19], "thickness_Å": 7.7, "gauche_bonds_within_the_cell's_tails": 0, "each_molecule's_bonds_to_the_face_Å": ["O–Co 2.05, O–Co 2.10, O–Co 2.24"], "packings_relaxed_with_the_potential": 232, "DFT's_other_packings_above_it_eV_per_molecule": [0.09, 0.13]}, {"molecules_per_nm²": 3.81, "area_per_molecule_Å²": 26.3, "molecules_in_the_cell": 1, "k_points": "7×10, and 5×7 in r²SCAN+rVV10", "energy_of_the_equation_per_molecule_eV": {"rev-vdW-DF2": -1.9, "r²SCAN+rVV10": -2.13, "optB88-vdW": -2.14, "BEEF-vdW": -1.3}, "energy_per_area_in_rev-vdW-DF2_eV_per_nm²": -7.2, "change_of_work_function_eV": {"rev-vdW-DF2": -1.51, "r²SCAN+rVV10": -1.59, "optB88-vdW": -1.45, "BEEF-vdW": -1.35}, "change_of_moment_per_molecule_μB": {"rev-vdW-DF2": 0.1, "r²SCAN+rVV10": 0.4, "optB88-vdW": 0.0, "BEEF-vdW": 0.1}, "work_function_of_the_clean_slab_eV": {"rev-vdW-DF2": 5.22, "r²SCAN+rVV10": 5.11, "optB88-vdW": 5.23, "BEEF-vdW": 5.14}, "tilt_of_each_tail_degrees": [49], "thickness_Å": 6.5, "gauche_bonds_within_the_cell's_tails": 0, "each_molecule's_bonds_to_the_face_Å": ["O–Co 2.06, O–Co 2.10, O–Co 2.22"], "packings_relaxed_with_the_potential": 239, "DFT's_other_packings_above_it_eV_per_molecule": [0.06, 0.12]}, {"molecules_per_nm²": 3.17, "area_per_molecule_Å²": 31.5, "molecules_in_the_cell": 1, "k_points": "7×9, and 5×6 in r²SCAN+rVV10", "energy_of_the_equation_per_molecule_eV": {"rev-vdW-DF2": -1.92, "r²SCAN+rVV10": -2.06, "optB88-vdW": -2.15, "BEEF-vdW": -1.34}, "energy_per_area_in_rev-vdW-DF2_eV_per_nm²": -6.1, "change_of_work_function_eV": {"rev-vdW-DF2": -1.96, "r²SCAN+rVV10": -2.0, "optB88-vdW": -1.91, "BEEF-vdW": -1.8}, "change_of_moment_per_molecule_μB": {"rev-vdW-DF2": 0.0, "r²SCAN+rVV10": 0.5, "optB88-vdW": 0.0, "BEEF-vdW": 0.0}, "work_function_of_the_clean_slab_eV": {"rev-vdW-DF2": 5.23, "r²SCAN+rVV10": 5.14, "optB88-vdW": 5.23, "BEEF-vdW": 5.14}, "tilt_of_each_tail_degrees": [79], "thickness_Å": 5.3, "gauche_bonds_within_the_cell's_tails": 0, "each_molecule's_bonds_to_the_face_Å": ["O–Co 2.02, O–Co 2.09"], "packings_relaxed_with_the_potential": 236, "DFT's_other_packings_above_it_eV_per_molecule": [0.04, 0.05, 0.2]}], "between_the_densities": {"molecules_per_nm²_with_the_lowest_energy_per_molecule": {"rev-vdW-DF2": 4.76, "r²SCAN+rVV10": 4.76, "optB88-vdW": 4.76, "BEEF-vdW": 4.76}, "one_density_is_within_0.05_eV_of_the_lowest_in_every_method": true, "energy_of_each_added_molecule_eV": {"from 3.17 to 3.81 per nm²": {"rev-vdW-DF2": -1.8, "r²SCAN+rVV10": -2.5, "optB88-vdW": -2.1, "BEEF-vdW": -1.1}, "from 3.81 to 4.76 per nm²": {"rev-vdW-DF2": -2.4, "r²SCAN+rVV10": -2.2, "optB88-vdW": -2.6, "BEEF-vdW": -1.7}}, "note": "An added molecule's energy is a small difference between two layers, which magnifies their errors several times."}, "structure_of_one_layer": {"molecules_per_nm²": 4.76, "cell_Å": [[-4.927, 0.0, 0.0], [0.0, -4.267, 0.0], [0.0, 0.0, 36.0]], "atoms_Å": ["Co -3.69 -0.71 1.00 held", "Co -2.46 -1.42 3.00 held", "Co -3.68 -0.71 5.05", "Co -2.46 -1.46 7.03", "Co -1.23 -0.71 1.00 held", "Co 0.00 -1.42 3.00 held", "Co -1.25 -0.72 5.03", "Co -0.02 -1.40 6.95", "Co -2.46 -2.84 1.00 held", "Co -1.23 -3.56 3.00 held", "Co -2.47 -2.84 5.04", "Co -1.24 -3.55 6.93", "Co 0.00 -2.84 1.00 held", "Co -3.69 -3.56 3.00 held", "Co 0.00 -2.84 5.02", "Co -3.71 -3.56 6.96", "O 5.26 -8.54 8.66", "P 6.21 -9.13 9.74", "O 7.06 -8.01 10.44", "O 7.17 -10.17 9.12", "C 5.16 -9.84 11.02", "C 5.83 -10.09 12.37", "C 4.86 -10.72 13.37", "C 5.52 -11.04 14.71", "H 7.19 -11.42 9.85", "H 4.73 -10.76 10.60", "H 4.32 -9.13 11.12", "H 6.21 -9.13 12.78", "H 6.71 -10.75 12.25", "H 4.44 -11.64 12.93", "H 4.00 -10.04 13.53", "H 4.81 -11.50 15.42", "H 6.37 -11.74 14.57", "H 5.92 -10.13 15.18"]}, "run_times": ["rev-vdW-DF2 relaxation of a molecule in VASP, with the learned potential PET-MAD-S choosing the steps, 4 runs (19 atoms): 325 to 1,616 s each on 32 vCPUs (AMD EPYC).", "single points of a molecule in VASP, in rev-vdW-DF2, optB88-vdW, BEEF-vdW (19 atoms): 177 s on 32 vCPUs (Intel Xeon).", "single points of a molecule in VASP, in r²SCAN+rVV10 (19 atoms): 283 s on 32 vCPUs (AMD EPYC).", "rev-vdW-DF2 relaxation of a molecule in VASP, with the learned potential PET-MAD-S choosing the steps (2 atoms): 160 s on 8 vCPUs (AMD EPYC).", "single points of a molecule in VASP, in rev-vdW-DF2, optB88-vdW, BEEF-vdW (2 atoms): 206 s on 8 vCPUs (AMD EPYC).", "single points of a molecule in VASP, in r²SCAN+rVV10 (2 atoms): 183 s on 8 vCPUs (AMD EPYC).", "search over packings with the learned potential PET-MAD-S and D3, 18 runs (28 to 42 atoms): 163 to 579 s each on 16 vCPUs (AMD EPYC, Intel Xeon).", "rev-vdW-DF2 relaxation in VASP, with the learned potential PET-MAD-S choosing the steps, 19 runs (16 to 42 atoms): 1,240 to 17,669 s each on 16 vCPUs (AMD EPYC, Intel Xeon).", "single points in VASP, in rev-vdW-DF2, optB88-vdW, BEEF-vdW, with spin, 10 runs (16 to 42 atoms): 1,405 to 5,331 s each on 32 vCPUs (AMD EPYC, Intel Xeon).", "single points in VASP, in r²SCAN+rVV10, with spin, 6 runs (16 to 42 atoms): 3,676 to 5,285 s each on 32 vCPUs (AMD EPYC)."]}